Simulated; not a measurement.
{"material": "amorphous Si₆₄Mg₂₄Al₁₂ oxide", "family": "silicate, aluminate and oxynitride glasses", "design": {"Al": 12, "Mg": 24, "Sr": 0, "La": 0, "Y": 0, "Sc": 0, "Ta": 0, "Ti": 0, "nitrogen": 0}, "nominal_atomic_percent": {"Si": 23.7, "Mg": 8.89, "Al": 4.44, "O": 62.96}, "method": "One small cell of this glass, which a learned potential quenched from the melt. r²SCAN in the DFT code relaxed the atoms without spin, in a cell whose volume the potential had set, and HSE06 was run on the result. A gap lies between a cell's highest filled and lowest empty levels at Γ, so tail and defect states count. The formation energy is from the elements' crystals and O₂ and N₂ molecules, with no correction. The quench is many orders of magnitude faster than any real melt's, and the glass has no hydrogen or pores, so a deposited film may be denser or lighter. This composition may crystallise or unmix when it is really melted.", "check_against_measurements": "None of these values has been checked against measurements.", "atoms_in_the_cell": {"Al": 4, "Mg": 7, "O": 51, "Si": 19}, "shows_crystalline_order": false, "formation_energy_ev_per_atom": -2.924, "r2scan_gap_ev": 4.341, "hse06_gap_ev": 5.452, "relaxation": {"converged": true, "steps": 5, "energy_change_ev": -0.077, "largest_force_left_ev_per_angstrom": 0.046}, "structure_from_the_learned_potential": {"cubic_cell_side_angstrom": 10.369, "positions_angstrom": {"Al": [[10.26, 3.528, 0.756], [1.817, 6.716, 5.357], [4.416, 4.465, 8.737], [2.257, 7.718, 2.561]], "Mg": [[4.739, 1.19, 9.416], [3.189, 3.075, 1.255], [5.393, 2.352, 3.798], [7.427, 7.946, 5.319], [8.758, 7.252, 10.144], [7.175, 9.452, 8.252], [1.844, 1.845, 7.652]], "O": [[9.171, 4.337, 1.817], [8.891, 10.331, 9.54], [7.052, 3.977, 3.335], [0.038, 8.302, 9.046], [9.448, 3.465, 4.35], [8.528, 8.524, 3.69], [2.02, 1.243, 2.439], [3.413, 4.005, 7.403], [9.514, 6.032, 8.723], [7.841, 10.208, 1.572], [2.087, 4.949, 5.315], [10.173, 3.578, 9.377], [3.54, 4.659, 10.227], [5.35, 5.838, 8.432], [4.649, 5.07, 5.156], [10.072, 0.086, 3.054], [7.523, 9.741, 6.345], [0.652, 6.977, 6.696], [6.512, 4.654, 0.803], [0.753, 7.416, 3.669], [2.323, 6.754, 1.161], [10.184, 1.875, 1.159], [1.475, 4.254, 0.989], [9.438, 7.361, 1.521], [4.66, 3.635, 2.453], [0.872, 2.364, 6.12], [1.648, 6.111, 9.122], [5.35, 7.754, 4.931], [3.046, 7.716, 6.205], [3.839, 1.332, 7.672], [4.634, 0.772, 3.118], [7.622, 0.62, 4.033], [5.569, 6.117, 2.884], [5.429, 3.081, 9.323], [6.012, 1.551, 5.821], [9.429, 4.165, 6.862], [8.797, 5.996, 3.798], [3.813, 2.568, 5.308], [0.689, 9.877, 0.694], [8.614, 1.808, 6.195], [3.723, 1.176, 0.665], [7.702, 4.2, 8.885], [7.588, 2.237, 0.337], [3.0, 9.23, 2.216], [1.027, 0.427, 8.575], [7.179, 7.717, 9.158], [6.411, 0.232, 9.614], [3.161, 6.853, 3.819], [5.354, 8.365, 7.495], [4.208, 10.066, 5.731], [7.279, 6.706, 6.722]], "Si": [[7.496, 0.815, 5.655], [9.227, 4.428, 8.417], [4.665, 6.407, 4.208], [8.511, 10.067, 3.04], [6.827, 3.523, 10.038], [5.912, 4.63, 2.307], [0.501, 6.896, 8.269], [9.787, 2.923, 5.857], [6.325, 6.984, 7.956], [4.409, 1.248, 6.178], [0.607, 0.688, 1.837], [9.549, 7.274, 3.089], [0.159, 9.907, 9.513], [4.414, 8.508, 6.144], [8.678, 4.416, 3.325], [3.466, 0.399, 2.119], [2.193, 5.518, 0.186], [3.39, 4.161, 5.795], [7.702, 0.614, 0.146]]}}, "structure_relaxed_by_dft": {"cubic_cell_side_angstrom": 10.369, "positions_angstrom": {"Al": [[10.262, 3.519, 0.745], [1.816, 6.722, 5.372], [4.43, 4.475, 8.734], [2.27, 7.709, 2.547]], "Mg": [[4.726, 1.181, 9.431], [3.191, 3.095, 1.259], [5.366, 2.356, 3.81], [7.414, 7.953, 5.319], [8.757, 7.277, 10.138], [7.168, 9.455, 8.254], [1.822, 1.74, 7.607]], "O": [[9.194, 4.356, 1.815], [8.902, 10.325, 9.544], [7.072, 3.981, 3.331], [0.031, 8.281, 9.085], [9.469, 3.452, 4.346], [8.519, 8.522, 3.683], [2.023, 1.24, 2.457], [3.428, 4.01, 7.404], [9.507, 6.032, 8.726], [7.85, 10.231, 1.568], [2.065, 4.954, 5.339], [10.144, 3.565, 9.37], [3.551, 4.666, 10.227], [5.349, 5.855, 8.416], [4.634, 5.081, 5.157], [10.072, 0.091, 3.074], [7.504, 9.748, 6.342], [0.635, 6.985, 6.703], [6.512, 4.657, 0.812], [0.754, 7.432, 3.661], [2.307, 6.741, 1.151], [10.2, 1.87, 1.165], [1.48, 4.241, 0.964], [9.449, 7.362, 1.518], [4.676, 3.627, 2.461], [0.842, 2.339, 6.132], [1.647, 6.091, 9.103], [5.347, 7.751, 4.929], [3.054, 7.71, 6.213], [3.843, 1.327, 7.67], [4.643, 0.783, 3.104], [7.619, 0.621, 4.024], [5.579, 6.113, 2.892], [5.431, 3.08, 9.335], [6.006, 1.572, 5.791], [9.419, 4.173, 6.858], [8.831, 5.999, 3.808], [3.795, 2.572, 5.301], [0.682, 9.864, 0.736], [8.598, 1.813, 6.194], [3.708, 1.189, 0.672], [7.688, 4.232, 8.894], [7.593, 2.242, 0.32], [3.007, 9.229, 2.22], [1.055, 0.379, 8.612], [7.189, 7.717, 9.129], [6.413, 0.237, 9.615], [3.154, 6.834, 3.814], [5.371, 8.372, 7.471], [4.208, 10.073, 5.738], [7.281, 6.696, 6.698]], "Si": [[7.49, 0.82, 5.639], [9.215, 4.437, 8.414], [4.661, 6.414, 4.205], [8.515, 10.07, 3.037], [6.825, 3.53, 10.043], [5.919, 4.628, 2.316], [0.494, 6.892, 8.273], [9.78, 2.928, 5.867], [6.335, 6.986, 7.934], [4.409, 1.259, 6.171], [0.614, 0.691, 1.858], [9.559, 7.279, 3.079], [0.174, 9.882, 9.554], [4.411, 8.509, 6.143], [8.696, 4.421, 3.324], [3.462, 0.404, 2.126], [2.192, 5.514, 0.171], [3.38, 4.177, 5.804], [7.713, 0.622, 0.131]]}}, "run_times": ["a learned potential's quench at 7 K/ps in LAMMPS, 4 melts to a run, 4 runs (400 to 402 atoms): 3,677 to 4,169 s each on 4 vCPUs (AMD EPYC).", "a learned potential's quench of 6 small cells in LAMMPS (81 atoms): 190 s on 4 vCPUs (AMD EPYC).", "r²SCAN relaxation, 6 runs (81 atoms): 25 to 100 s each on 16 vCPUs (Intel Xeon).", "r²SCAN single point, 6 runs (81 atoms): 9 to 18 s each on 16 vCPUs (Intel Xeon).", "HSE06 single point, 6 runs (81 atoms): 23 to 45 s each on 16 vCPUs (Intel Xeon)."]}